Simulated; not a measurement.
{"formula": "BiMgO(AsO4)", "space_group": "P-1", "property": "band gap", "method": {"name": "HSE06, without phonons or spin–orbit coupling, but for the values that name the coupling", "program": "dft", "known_error": "In our tests on 56 compounds of Tl, Pb or Bi, HSE06 without spin–orbit coupling missed the measured gap by 0.5 eV on average, and was usually too wide."}, "notes": ["HSE06's band edges were sought on its k-mesh, at points where the ground state's bands lie at or near their edges, and where its own levels pointed to a narrower gap. So a place that symmetry doesn't fix is usually taken from those bands, and is only rough.", "The change that spin–orbit coupling makes to the gap is from HSE06 made self-consistent with it.", "In our tests on 16 gaps under 4 eV, HSE06 with the coupling was 0.2 eV narrower than measured on average, and it can be 1 eV narrower in an ionic crystal.", "Coordinates of k are in the reciprocal axes of the conventional cell."], "values": {"band_gap_eV": 4.85, "gap_type": "indirect", "valence_top_at": "near k = (−0.26, 0.1, 0.23)", "conduction_bottom_at": "near k = (0, 0.15, 0.43)", "least_direct_gap_eV": 5.0, "least_direct_gap_at": "zone-boundary point k = (0, 0, 0.5)", "band_gap_with_spin_orbit_eV": 4.56, "least_direct_gap_with_spin_orbit_eV": 4.69}, "structure": {"cell": {"a": 5.29, "b": 6.764, "c": 6.868, "alpha": 110.81, "beta": 107.95, "gamma": 95.86}, "sites": [["Bi", "2i", 0.0921, 0.2609, 0.0321], ["Mg", "2i", 0.331, 0.8656, 0.7295], ["As", "2i", 0.3425, 0.3161, 0.6127], ["O", "2i", 0.0814, 0.2751, 0.3742], ["O", "2i", 0.234, 0.1549, 0.7258], ["O", "2i", 0.2688, 0.9998, 0.0477], ["O", "2i", 0.3721, 0.7394, 0.4277], ["O", "2i", 0.4181, 0.5832, 0.7921]], "relaxed_in": "r²SCAN", "starting_structure": "a guess, made by putting other elements into another crystal's structure, and relaxing or resizing it with learned potentials"}, "ground_state": {"method": "r²SCAN", "program": "dft", "energy_above_hull_meV_per_atom": 0, "band_gap_eV": 4.07, "band_gap_with_spin_orbit_eV": 3.78, "magnetic_order": "none"}, "run_times": {"this_property": ["HSE06 single point with band energies, 2 runs (16 atoms): 18 s (24 k-points, bands at 3 k-points) and 34 s (36 k-points, bands at 10 k-points) on 16 vCPUs (AMD EPYC).", "HSE06+SOC single point with band energies (16 atoms, 24 k-points, bands at 3 k-points): 2.5 min on 16 vCPUs (AMD EPYC).", "Together these used 54 vCPU-minutes."]}}